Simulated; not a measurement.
{"material": "Fm-3m LaMg₃(110) on I-43m Li₃NbO₄(110)", "family": "metals on semiconductors and insulators", "design": {"substrate": "Li3NbO4", "film": "LaMg3", "fit": 1}, "method": "One abrupt interface between two stoichiometric slabs in vacuum, at 0 K, with the film strained to the substrate. Indices are on the axes of each space group's standard setting. Each crystal was relaxed beforehand in r²SCAN+rVV10 in VASP. The learned potential PET-MAD ranked its faces and endings, and with D3 chose the arrangement, and but for magnetic metals and some other magnets set the film's thinning and inner displacements and each slab's far face, which DFT holds as they are. r²SCAN+rVV10 in our DFT code (PAW, 480 eV, dipole correction) relaxed up to 6 Å on each side of the interface, and the same atoms of each slab alone, for up to three pairs of endings. The values are those of the pair with the highest work of separation less the cost of its two cuts, which is the potential's less what the bare slabs gain in DFT. Band edges are those of the unstrained bulk crystals in HSE06, plus any spin–orbit shift from r²SCAN in VASP, lined up by the atoms' potentials in each slab's middle, and followed to the interface along any field there.", "check_against_measurements": {"summary": "The barriers were compared with published measurements on 249 pairs, whatever face was measured and with a pair's two barriers related by its measured gap, and were 0.45 eV off for electrons and 0.53 for holes (root mean square), with the largest misses on wide gaps. Their differences between two substrates under one metal beat predicting none, though for electrons only narrowly without the gaps of over 5 eV, but those between two metals on one substrate didn't: they were 0.44 eV off against 0.38, though 70% of those measured at 0.2 eV or more had the right sign. The works were compared with those of 62 pairs, mostly from liquid drops on ceramics or glass and then raised by 28% (the median by which the solid metals' calculated surface energies exceed their liquids' measured surface tensions), and were 0.76 J/m² too high on average, most of all on nitrides, SiC and diamond, and their differences were worse than predicting none (1.04 against 0.54 J/m²). The dipole is unchecked. Where two metals' barriers were calculated to differ by 0.65 eV or more, the measured difference was typically a third of that, so a ranking of metals is the calculation's, and may not hold in real contacts. The 25 electron barriers that were calculated at 0.6 eV or less, with 1.5 eV or more for holes, were 0.5 eV too low on average. About a fifth of the library was added after this comparison: most of its magnets, ordered alloys and semimetals, every crystal of over 24 atoms, and those with Pr, Nd or a noble gas. Eleven electron barriers with those metals, seven of them Cr's, were then 0.77 eV off, or 0.43 without Cr on BN, which was 2.2 eV too low. Three more were stopped unfinished.", "properties": {"electron barrier": {"bar": "missed, with an error in a change of substrate of 0.63 eV, against a bar of 0.40 and 1.31 for predicting no change", "least_change_taken_as_resolved": "0.65 eV"}, "hole barrier": {"bar": "missed, with an error in a change of substrate of 0.80 eV, against a bar of 0.40 and 1.71 for predicting no change", "least_change_taken_as_resolved": "0.8 eV"}}, "failed": {"a barrier's change between two metals on one substrate": "an error of 0.44 eV, against a bar of 0.40 and 0.38 for predicting no change", "work of separation": "an error in a change of 1.04 J/m², against a bar of 0.45 and 0.54 for predicting no change"}}, "known_limit": "Against measurements of liquid metals on crystals with a gap, this method's works of separation did worse than predicting no change. They are those of ideal, clean faces, and can be many times the measured ones, above all on diamond, SiC and nitrides.", "warnings": ["Only those faces of Li₃NbO₄ that have small cells were tried, so it may have one of lower energy.", "Nothing tests how far the two crystals would react in time, or whether this interface could be grown. Other faces, endings or oxygen contents can give very different values."], "caution": "Some of these results are doubtful; see the notes after them.", "substrate": {"formula": "Li3NbO4", "space_group": "I-43m", "lattice_lengths_A": [8.359, 8.359, 8.359], "face": "(110)", "cells_in_the_ending": 1, "outer_planes_before_relaxing": "Li₂O₂, Li₃NbO₃ at 1.4 Å, O at 1.5 Å, Li₂Nb₂O₄ at 2.9 Å (the cut goes through a plane of Li₄O₄, and leaves it partly filled, with Li₂O₂)", "on_the_relaxed_bare_face": "each element's outermost atom lies at a depth of 0.0 Å for O, 0.2 Å for Li and 1.0 Å for Nb", "hse06_gap_eV": 5.48, "r2scan_rvv10_gap_without_spin_orbit_coupling_eV": 4.44, "spin_orbit_coupling_included": true, "bare_ionisation_energy_eV": 7.25, "bare_electron_affinity_eV": 1.77}, "film": {"formula": "LaMg3", "space_group": "Fm-3m", "lattice_lengths_A": [7.47, 7.47, 7.47], "face": "(110)", "cells_in_the_ending": 1, "outer_planes_before_relaxing": "LaMg₃, LaMg₃ at 2.6 Å", "on_the_relaxed_bare_face": "each element's outermost atom lies at a depth of 0.0 Å for Mg and 0.2 Å for La", "note": "The lattice lengths are the unstrained crystal's, and the bare levels the strained film's.", "bare_work_function_eV": 3.7}, "fit": "4 cells of LaMg₃(110) on 3 of Li₃NbO₄(110), with [001] along [1-1-1], in 148.2 Å² and 368 atoms; the film is strained by −3.1% and −3.1% in the plane and +1.8% along its normal", "values": {"electron_barrier_eV": 0.63, "hole_barrier_eV": 4.85, "work_of_separation_J_per_m2": 1.01, "shortest_distance_across_A": 2.02, "interface_dipole_eV": 1.3}, "standard_errors": {"work_of_separation_J_per_m2": 0.01, "electron_barrier_eV": 0.1, "hole_barrier_eV": 0.1, "interface_dipole_eV": 0.1}, "definitions": {"electron_barrier_eV": "The substrate's conduction edge less the Fermi level.", "hole_barrier_eV": "The Fermi level less the substrate's valence edge.", "work_of_separation_J_per_m2": "The energy to part the interface into two relaxed slabs, with the film still strained.", "shortest_distance_across_A": "The shortest distance between an atom of the substrate and one of the film.", "interface_dipole_eV": "How far joining raises the film's levels against the substrate's, from where a common vacuum level puts them.", "standard_errors": "Rough allowances for tied endings, a field in a slab, charge in r²SCAN's bands or a semimetal's gap on the k-mesh. They aren't statistical, and leave out the method's own error."}, "search": ["the learned potential PET-MAD, with D3's dispersion, relaxed 32 placings of 2 pairs of endings, and has a work of separation of 1.22 J/m² for this one", "Li₃NbO₄ ends, before relaxing and in one cell of its face, in Li₂O₂, Li₃NbO₃ at 1.4 Å, O at 1.5 Å, Li₂Nb₂O₄ at 2.9 Å (the cut goes through a plane of Li₄O₄, and leaves it partly filled, with Li₂O₂)", "LaMg₃ ends, before relaxing and in one cell of its face, in LaMg₃, LaMg₃ at 2.6 Å"], "other_endings": ["in the same DFT with Li₃NbO₄ ending in Li₂O₂, Li₃NbO₃ at 1.5 Å, O at 1.7 Å (the cut goes through a plane of Li₄O₄, and leaves it partly filled, with Li₂O₂), which ranks 0.08 J/m² behind: electron barrier 0.42 eV, hole barrier 5.06 eV, dipole +1.49 eV and work of separation 1.03 J/m², with a bare ionisation energy of 7.27 eV for Li₃NbO₄ and Mg–O nearest across (its joined cell's furthest atom, of Mg, moved 1.64 Å; less sure, for a rearranged joined cell)", "another pair of endings ties with the first, in this ranking or in the potential's alone, so its values could have come first"], "bonding": "shortest distance across 2.02 Å (Mg–O, the film's atom first); contacts within 1.17 times their covalent radii and 0.7 Å of both atoms' shortest: Mg–O 6.1 per nm² at 2.02–2.20 Å, La–O 5.4 per nm² at 2.34–2.59 Å, Mg–Li 4.7 per nm² at 2.75–3.11 Å, La–Li 1.3 per nm² at 2.87–2.96 Å", "structure": {"cell_A": [[7.239, 0.0, 0.0], [0.0, 20.476, 0.0], [0.0, 0.0, 44.8]], "symbols": "O O Li Li Nb Li Li O Li O O O Li Li Nb Nb O O O O O O O Li O Li Li Nb Li Li O O O O Li Li Nb Li Li O Li O O O Li Li Nb Nb O O O O O O O Li O Li Li Nb Li Li O O O O Li Li Nb Li Li O Li O O O Li Li Nb Nb O O O O O O O Li O Li Li Nb Li Li O O O O Li Li Nb Li Li O Li O O O Li Li Nb Nb O O O O O O O Li O Li Li Nb Li Li O O O O Li Li Nb Li Li O Li O O O Li Li Nb Nb O O O O O O O Li O Li Li Nb Li Li O O O O Li Li Nb Li Li O Li O O O Li Li Nb Nb O O O O O O O Li O Li Li Nb Li Li O O O O Li Li Nb Li Li O Li O O O Li Li Nb Nb O O O O O O O Li O Li Li Nb Li Li O O O O Li Li Nb Li Li O Li O O O Li Li Nb Nb O O O O O O O Li O Li Li Nb Li Li O O O O Li Li Nb Li Li O Li O O O Li Li Nb Nb O O O O O O O Li O Li Li Nb Li Li O O La Mg Mg Mg La Mg Mg Mg La Mg Mg Mg La Mg Mg Mg La Mg Mg Mg La Mg Mg Mg La Mg Mg Mg La Mg Mg Mg La Mg Mg Mg La Mg Mg Mg La Mg Mg Mg La Mg Mg Mg La Mg Mg Mg La Mg Mg Mg La Mg Mg Mg La Mg Mg Mg La Mg Mg Mg La Mg Mg Mg La Mg Mg Mg La Mg Mg Mg", "substrate_atoms": 288, "positions_from_the_learned_potential_A": [[2.94, 6.77, 7.29], [5.41, 5.03, 7.29], [4.5, 3.43, 7.5], [1.74, 5.38, 7.5], [4.22, 5.96, 8.3], [4.36, 0.78, 8.76], [6.53, 4.37, 8.76], [3.06, 4.31, 8.52], [1.96, 2.77, 8.96], [5.42, 2.51, 8.79], [0.56, 5.94, 8.8], [0.56, 0.78, 8.82], [1.8, 5.01, 10.15], [4.12, 3.37, 10.14], [2.04, 20.46, 10.14], [6.55, 1.91, 10.14], [5.59, 0.0, 10.13], [5.38, 5.27, 10.13], [0.56, 3.34, 10.1], [2.96, 1.64, 10.1], [0.55, 0.78, 11.5], [0.53, 6.02, 11.58], [5.5, 2.5, 11.58], [1.9, 2.68, 11.59], [3.07, 4.34, 11.57], [6.72, 4.25, 11.77], [4.18, 0.93, 11.77], [4.15, 5.87, 11.79], [1.68, 5.17, 13.0], [4.31, 3.31, 13.0], [5.39, 5.16, 13.01], [3.07, 6.81, 13.01], [0.66, 3.39, 13.16], [2.98, 1.75, 13.16], [6.73, 6.72, 13.17], [6.51, 1.76, 13.17], [1.73, 2.45, 14.37], [6.58, 4.34, 14.43], [4.31, 0.83, 14.43], [0.66, 0.93, 14.58], [4.31, 6.1, 14.61], [0.66, 5.92, 14.62], [5.36, 2.59, 14.62], [2.96, 4.19, 14.69], [6.58, 1.55, 16.04], [6.51, 6.72, 16.04], [4.45, 3.41, 16.04], [1.73, 5.34, 16.04], [0.76, 3.41, 16.04], [2.96, 1.86, 16.04], [2.98, 6.74, 16.04], [5.36, 5.06, 16.04], [2.96, 4.19, 17.39], [5.36, 2.59, 17.46], [0.66, 5.92, 17.46], [4.31, 6.1, 17.47], [0.66, 0.93, 17.5], [4.31, 0.83, 17.65], [6.58, 4.34, 17.65], [1.73, 2.45, 17.71], [6.51, 1.76, 18.91], [6.73, 6.72, 18.91], [2.98, 1.75, 18.92], [0.66, 3.39, 18.92], [3.07, 6.81, 19.07], [5.39, 5.16, 19.07], [4.31, 3.31, 19.08], [1.68, 5.17, 19.08], [4.15, 5.87, 20.27], [4.14, 0.92, 20.26], [6.73, 4.23, 20.28], [3.06, 4.35, 20.48], [1.87, 2.65, 20.44], [5.45, 2.51, 20.57], [0.54, 6.01, 20.64], [0.56, 0.79, 20.64], [1.77, 4.91, 21.86], [4.03, 3.3, 21.81], [6.84, 6.82, 22.03], [6.57, 1.87, 21.91], [5.6, 20.45, 21.96], [5.37, 5.25, 22.0], [0.54, 3.32, 22.0], [2.97, 1.63, 22.04], [0.53, 0.78, 23.36], [0.41, 5.98, 23.57], [5.56, 2.39, 23.46], [1.87, 2.64, 23.25], [3.02, 4.31, 23.32], [6.5, 4.25, 23.39], [4.29, 0.7, 23.44], [4.11, 5.87, 23.61], [1.75, 5.0, 24.56], [4.2, 3.22, 24.35], [5.26, 4.92, 24.86], [2.96, 6.67, 24.95], [0.53, 13.59, 7.29], [2.99, 11.85, 7.29], [2.09, 10.25, 7.5], [6.56, 12.21, 7.5], [1.81, 12.79, 8.3], [1.95, 7.61, 8.76], [4.12, 11.19, 8.76], [0.64, 11.14, 8.52], [6.79, 9.6, 8.96], [3.0, 9.33, 8.79], [5.39, 12.76, 8.8], [5.38, 7.61, 8.82], [6.63, 11.83, 10.15], [1.71, 10.19, 10.14], [6.86, 6.81, 10.14], [4.14, 8.74, 10.14], [3.18, 6.83, 10.13], [2.97, 12.1, 10.13], [5.39, 10.16, 10.1], [0.55, 8.47, 10.1], [5.38, 7.6, 11.5], [5.35, 12.85, 11.58], [3.09, 9.33, 11.58], [6.72, 9.51, 11.59], [0.66, 11.17, 11.57], [4.31, 11.08, 11.77], [1.76, 7.76, 11.77], [1.74, 12.69, 11.79], [6.51, 12.0, 13.0], [1.9, 10.13, 13.0], [2.98, 11.99, 13.01], [0.66, 13.63, 13.01], [5.48, 10.22, 13.16], [0.57, 8.58, 13.16], [4.31, 13.54, 13.17], [4.09, 8.58, 13.17], [6.56, 9.28, 14.37], [4.17, 11.17, 14.43], [1.9, 7.66, 14.43], [5.48, 7.75, 14.58], [1.9, 12.93, 14.61], [5.48, 12.74, 14.62], [2.95, 9.42, 14.62], [0.55, 11.02, 14.69], [4.17, 8.37, 16.04], [4.09, 13.55, 16.04], [2.04, 10.24, 16.04], [6.56, 12.16, 16.04], [5.59, 10.24, 16.04], [0.55, 8.68, 16.04], [0.57, 13.56, 16.04], [2.95, 11.88, 16.04], [0.55, 11.02, 17.39], [2.95, 9.42, 17.46], [5.48, 12.74, 17.46], [1.9, 12.93, 17.47], [5.48, 7.75, 17.5], [1.9, 7.66, 17.65], [4.17, 11.17, 17.65], [6.56, 9.28, 17.71], [4.09, 8.58, 18.91], [4.31, 13.54, 18.91], [0.57, 8.58, 18.92], [5.48, 10.22, 18.92], [0.66, 13.63, 19.07], [2.98, 11.99, 19.07], [1.9, 10.13, 19.08], [6.51, 12.0, 19.08], [1.73, 12.68, 20.26], [1.74, 7.75, 20.31], [4.31, 11.04, 20.27], [0.65, 11.16, 20.5], [6.69, 9.49, 20.46], [3.05, 9.33, 20.62], [5.37, 12.79, 20.57], [5.38, 7.61, 20.73], [6.58, 11.73, 21.87], [1.62, 10.19, 21.89], [4.42, 13.63, 21.92], [4.12, 8.74, 22.02], [3.14, 6.84, 22.01], [2.93, 12.1, 21.99], [5.37, 10.15, 22.04], [0.53, 8.45, 22.11], [5.32, 7.61, 23.48], [5.25, 12.84, 23.45], [3.1, 9.34, 23.54], [6.74, 9.53, 23.35], [0.61, 11.22, 23.34], [4.07, 11.22, 23.43], [1.77, 7.67, 23.64], [1.62, 12.84, 23.61], [6.55, 11.93, 24.58], [1.81, 10.32, 24.5], [2.8, 11.99, 24.88], [0.35, 13.64, 24.75], [5.35, 20.42, 7.29], [0.58, 18.68, 7.29], [6.92, 17.08, 7.5], [4.15, 19.03, 7.5], [6.63, 19.61, 8.3], [6.77, 14.44, 8.76], [1.7, 18.02, 8.76], [5.47, 17.97, 8.52], [4.38, 16.42, 8.96], [0.59, 16.16, 8.79], [2.98, 19.59, 8.8], [2.97, 14.43, 8.82], [4.21, 18.66, 10.15], [6.53, 17.02, 10.14], [4.45, 13.64, 10.14], [1.73, 15.56, 10.14], [0.76, 13.66, 10.13], [0.56, 18.92, 10.13], [2.98, 16.99, 10.1], [5.38, 15.29, 10.1], [2.97, 14.43, 11.5], [2.94, 19.67, 11.58], [0.68, 16.15, 11.58], [4.31, 16.34, 11.59], [5.48, 17.99, 11.57], [1.9, 17.9, 11.77], [6.59, 14.58, 11.77], [6.56, 19.52, 11.79], [4.09, 18.82, 13.0], [6.73, 16.96, 13.0], [0.57, 18.81, 13.01], [5.48, 20.46, 13.01], [3.07, 17.04, 13.16], [5.39, 15.4, 13.16], [1.9, 20.37, 13.17], [1.68, 15.41, 13.17], [4.15, 16.1, 14.37], [1.76, 18.0, 14.43], [6.73, 14.48, 14.43], [3.07, 14.58, 14.58], [6.73, 19.75, 14.61], [3.07, 19.57, 14.62], [0.53, 16.24, 14.62], [5.38, 17.84, 14.69], [1.76, 15.2, 16.04], [1.68, 20.37, 16.04], [6.87, 17.06, 16.04], [4.15, 18.99, 16.04], [3.18, 17.06, 16.04], [5.38, 15.51, 16.04], [5.39, 20.39, 16.04], [0.53, 18.71, 16.04], [5.38, 17.84, 17.39], [0.53, 16.24, 17.46], [3.07, 19.57, 17.46], [6.73, 19.75, 17.47], [3.07, 14.58, 17.5], [6.73, 14.48, 17.65], [1.76, 18.0, 17.65], [4.15, 16.1, 17.71], [1.68, 15.41, 18.91], [1.9, 20.37, 18.91], [5.39, 15.4, 18.92], [3.07, 17.04, 18.92], [5.48, 20.46, 19.07], [0.57, 18.81, 19.07], [6.73, 16.96, 19.08], [4.09, 18.82, 19.08], [6.55, 19.51, 20.25], [6.59, 14.59, 20.26], [1.91, 17.9, 20.23], [5.49, 17.98, 20.49], [4.33, 16.34, 20.44], [0.69, 16.18, 20.5], [2.95, 19.68, 20.53], [2.98, 14.41, 20.63], [4.19, 18.63, 21.83], [6.52, 16.94, 21.87], [2.07, 20.45, 21.98], [1.75, 15.61, 21.92], [0.72, 13.7, 21.93], [0.6, 18.9, 21.96], [3.02, 16.99, 21.99], [5.37, 15.27, 21.97], [2.97, 14.44, 23.37], [3.03, 19.55, 23.29], [0.62, 16.18, 23.27], [4.37, 16.38, 23.22], [5.53, 17.93, 23.33], [1.81, 17.95, 23.38], [6.73, 14.56, 23.23], [6.66, 19.43, 23.58], [4.19, 18.64, 24.43], [7.03, 16.92, 24.74], [0.6, 18.67, 24.79], [5.45, 20.33, 24.81], [4.1, 19.34, 37.38], [0.48, 19.34, 37.15], [6.04, 1.42, 37.51], [2.16, 1.42, 37.51], [0.48, 1.42, 34.78], [4.1, 1.42, 34.77], [2.37, 19.34, 34.7], [5.84, 19.34, 34.7], [4.1, 19.34, 32.08], [0.48, 19.34, 32.07], [5.96, 1.42, 32.08], [2.25, 1.42, 32.08], [0.43, 1.24, 29.08], [4.08, 1.46, 29.6], [2.4, 19.18, 29.4], [5.98, 19.08, 29.54], [4.46, 20.03, 26.97], [0.78, 19.17, 26.77], [6.57, 1.61, 25.15], [2.29, 1.75, 26.38], [4.1, 3.98, 37.38], [0.48, 3.98, 37.15], [6.04, 6.54, 37.51], [2.16, 6.54, 37.51], [0.48, 6.54, 34.78], [4.1, 6.54, 34.77], [2.37, 3.98, 34.7], [5.84, 3.98, 34.7], [4.1, 3.98, 32.08], [0.48, 3.98, 32.07], [5.96, 6.54, 32.08], [2.25, 6.54, 32.08], [0.34, 6.59, 29.3], [4.08, 6.47, 29.47], [2.25, 3.93, 29.51], [6.06, 3.88, 29.71], [4.47, 4.04, 27.1], [0.61, 3.96, 27.08], [6.7, 6.3, 25.47], [2.22, 6.54, 26.85], [4.1, 9.1, 37.38], [0.48, 9.1, 37.15], [6.04, 11.66, 37.51], [2.16, 11.66, 37.51], [0.48, 11.66, 34.78], [4.1, 11.66, 34.77], [2.37, 9.1, 34.7], [5.84, 9.1, 34.7], [4.1, 9.1, 32.08], [0.48, 9.1, 32.07], [5.96, 11.66, 32.08], [2.25, 11.66, 32.08], [0.54, 11.68, 29.49], [4.08, 11.62, 29.66], [2.55, 9.05, 28.98], [5.69, 9.13, 29.19], [4.25, 8.71, 25.78], [0.39, 9.07, 26.75], [5.67, 11.4, 27.16], [2.49, 11.49, 26.89], [4.1, 14.22, 37.38], [0.48, 14.22, 37.15], [6.04, 16.78, 37.51], [2.16, 16.78, 37.51], [0.48, 16.78, 34.78], [4.1, 16.78, 34.77], [2.37, 14.22, 34.7], [5.84, 14.22, 34.7], [4.1, 14.22, 32.08], [0.48, 14.22, 32.07], [5.96, 16.78, 32.08], [2.25, 16.78, 32.08], [0.57, 16.54, 29.35], [4.11, 16.72, 29.67], [2.69, 14.14, 28.78], [5.67, 14.12, 29.01], [4.26, 13.9, 25.55], [0.47, 14.19, 26.69], [5.56, 16.72, 27.07], [2.69, 16.78, 26.79]], "relaxed_positions_A": [[2.94, 6.77, 7.29], [5.41, 5.03, 7.29], [4.5, 3.43, 7.5], [1.74, 5.38, 7.5], [4.22, 5.96, 8.3], [4.36, 0.78, 8.76], [6.53, 4.37, 8.76], [3.06, 4.31, 8.52], [1.96, 2.77, 8.96], [5.42, 2.51, 8.79], [0.56, 5.94, 8.8], [0.56, 0.78, 8.82], [1.8, 5.01, 10.15], [4.12, 3.37, 10.14], [2.04, 20.46, 10.14], [6.55, 1.91, 10.14], [5.59, 0.0, 10.13], [5.38, 5.27, 10.13], [0.56, 3.34, 10.1], [2.96, 1.64, 10.1], [0.55, 0.78, 11.5], [0.53, 6.02, 11.58], [5.5, 2.5, 11.58], [1.9, 2.68, 11.59], [3.07, 4.34, 11.57], [6.72, 4.25, 11.77], [4.18, 0.93, 11.77], [4.15, 5.87, 11.79], [1.68, 5.17, 13.0], [4.31, 3.31, 13.0], [5.39, 5.16, 13.01], [3.07, 6.81, 13.01], [0.66, 3.39, 13.16], [2.98, 1.75, 13.16], [6.73, 6.72, 13.17], [6.51, 1.76, 13.17], [1.73, 2.45, 14.37], [6.58, 4.34, 14.43], [4.31, 0.83, 14.43], [0.66, 0.93, 14.58], [4.31, 6.1, 14.61], [0.66, 5.92, 14.62], [5.36, 2.59, 14.62], [2.96, 4.19, 14.69], [6.58, 1.55, 16.04], [6.51, 6.72, 16.04], [4.45, 3.41, 16.04], [1.73, 5.34, 16.04], [0.76, 3.41, 16.04], [2.96, 1.86, 16.04], [2.98, 6.74, 16.04], [5.36, 5.06, 16.04], [2.96, 4.19, 17.39], [5.36, 2.59, 17.46], [0.66, 5.92, 17.46], [4.31, 6.1, 17.47], [0.66, 0.93, 17.5], [4.31, 0.83, 17.65], [6.58, 4.34, 17.65], [1.73, 2.45, 17.71], [6.51, 1.76, 18.91], [6.73, 6.72, 18.91], [2.98, 1.75, 18.92], [0.66, 3.39, 18.92], [3.07, 6.81, 19.07], [5.39, 5.16, 19.07], [4.31, 3.31, 19.08], [1.68, 5.17, 19.08], [4.15, 5.87, 20.28], [4.15, 0.91, 20.33], [6.74, 4.34, 20.4], [3.04, 4.36, 20.45], [1.89, 2.7, 20.5], [5.46, 2.48, 20.54], [0.52, 6.02, 20.66], [0.56, 0.79, 20.62], [1.77, 4.99, 21.91], [4.07, 3.4, 21.83], [6.72, 6.78, 22.15], [6.58, 1.87, 21.9], [5.6, 20.45, 21.94], [5.37, 5.1, 21.87], [0.57, 3.3, 22.0], [2.98, 1.64, 22.02], [0.53, 0.74, 23.34], [0.46, 5.97, 23.61], [5.61, 2.39, 23.47], [1.96, 2.75, 23.25], [3.1, 4.31, 23.31], [6.63, 4.2, 23.47], [4.32, 0.71, 23.45], [4.34, 5.93, 23.54], [1.94, 5.1, 24.52], [4.25, 3.27, 24.32], [5.33, 4.97, 24.9], [3.04, 6.69, 24.99], [0.53, 13.59, 7.29], [2.99, 11.85, 7.29], [2.09, 10.25, 7.5], [6.56, 12.21, 7.5], [1.81, 12.79, 8.3], [1.95, 7.61, 8.76], [4.12, 11.19, 8.76], [0.64, 11.14, 8.52], [6.79, 9.6, 8.96], [3.0, 9.33, 8.79], [5.39, 12.76, 8.8], [5.38, 7.61, 8.82], [6.63, 11.83, 10.15], [1.71, 10.19, 10.14], [6.86, 6.81, 10.14], [4.14, 8.74, 10.14], [3.18, 6.83, 10.13], [2.97, 12.1, 10.13], [5.39, 10.16, 10.1], [0.55, 8.47, 10.1], [5.38, 7.6, 11.5], [5.35, 12.85, 11.58], [3.09, 9.33, 11.58], [6.72, 9.51, 11.59], [0.66, 11.17, 11.57], [4.31, 11.08, 11.77], [1.76, 7.76, 11.77], [1.74, 12.69, 11.79], [6.51, 12.0, 13.0], [1.9, 10.13, 13.0], [2.98, 11.99, 13.01], [0.66, 13.63, 13.01], [5.48, 10.22, 13.16], [0.57, 8.58, 13.16], [4.31, 13.54, 13.17], [4.09, 8.58, 13.17], [6.56, 9.28, 14.37], [4.17, 11.17, 14.43], [1.9, 7.66, 14.43], [5.48, 7.75, 14.58], [1.9, 12.93, 14.61], [5.48, 12.74, 14.62], [2.95, 9.42, 14.62], [0.55, 11.02, 14.69], [4.17, 8.37, 16.04], [4.09, 13.55, 16.04], [2.04, 10.24, 16.04], [6.56, 12.16, 16.04], [5.59, 10.24, 16.04], [0.55, 8.68, 16.04], [0.57, 13.56, 16.04], [2.95, 11.88, 16.04], [0.55, 11.02, 17.39], [2.95, 9.42, 17.46], [5.48, 12.74, 17.46], [1.9, 12.93, 17.47], [5.48, 7.75, 17.5], [1.9, 7.66, 17.65], [4.17, 11.17, 17.65], [6.56, 9.28, 17.71], [4.09, 8.58, 18.91], [4.31, 13.54, 18.91], [0.57, 8.58, 18.92], [5.48, 10.22, 18.92], [0.66, 13.63, 19.07], [2.98, 11.99, 19.07], [1.9, 10.13, 19.08], [6.51, 12.0, 19.08], [1.71, 12.67, 20.28], [1.62, 7.7, 20.47], [4.33, 11.06, 20.3], [0.66, 11.13, 20.46], [6.76, 9.44, 20.55], [3.06, 9.36, 20.57], [5.36, 12.79, 20.52], [5.34, 7.61, 20.72], [6.64, 11.8, 21.91], [1.58, 10.18, 21.97], [4.45, 13.65, 21.9], [4.13, 8.81, 21.98], [3.21, 6.86, 22.03], [2.92, 12.17, 22.02], [5.37, 10.21, 21.96], [0.55, 8.44, 22.08], [5.37, 7.85, 23.49], [5.27, 12.84, 23.43], [3.08, 9.39, 23.49], [6.77, 9.57, 23.25], [0.59, 11.23, 23.35], [4.02, 11.26, 23.46], [1.83, 7.63, 23.5], [1.62, 13.01, 23.57], [6.6, 11.96, 24.54], [1.77, 10.4, 24.49], [2.76, 12.01, 24.97], [0.35, 13.67, 24.8], [5.35, 20.42, 7.29], [0.58, 18.68, 7.29], [6.92, 17.08, 7.5], [4.15, 19.03, 7.5], [6.63, 19.61, 8.3], [6.77, 14.44, 8.76], [1.7, 18.02, 8.76], [5.47, 17.97, 8.52], [4.38, 16.42, 8.96], [0.59, 16.16, 8.79], [2.98, 19.59, 8.8], [2.97, 14.43, 8.82], [4.21, 18.66, 10.15], [6.53, 17.02, 10.14], [4.45, 13.64, 10.14], [1.73, 15.56, 10.14], [0.76, 13.66, 10.13], [0.56, 18.92, 10.13], [2.98, 16.99, 10.1], [5.38, 15.29, 10.1], [2.97, 14.43, 11.5], [2.94, 19.67, 11.58], [0.68, 16.15, 11.58], [4.31, 16.34, 11.59], [5.48, 17.99, 11.57], [1.9, 17.9, 11.77], [6.59, 14.58, 11.77], [6.56, 19.52, 11.79], [4.09, 18.82, 13.0], [6.73, 16.96, 13.0], [0.57, 18.81, 13.01], [5.48, 20.46, 13.01], [3.07, 17.04, 13.16], [5.39, 15.4, 13.16], [1.9, 20.37, 13.17], [1.68, 15.41, 13.17], [4.15, 16.1, 14.37], [1.76, 18.0, 14.43], [6.73, 14.48, 14.43], [3.07, 14.58, 14.58], [6.73, 19.75, 14.61], [3.07, 19.57, 14.62], [0.53, 16.24, 14.62], [5.38, 17.84, 14.69], [1.76, 15.2, 16.04], [1.68, 20.37, 16.04], [6.87, 17.06, 16.04], [4.15, 18.99, 16.04], [3.18, 17.06, 16.04], [5.38, 15.51, 16.04], [5.39, 20.39, 16.04], [0.53, 18.71, 16.04], [5.38, 17.84, 17.39], [0.53, 16.24, 17.46], [3.07, 19.57, 17.46], [6.73, 19.75, 17.47], [3.07, 14.58, 17.5], [6.73, 14.48, 17.65], [1.76, 18.0, 17.65], [4.15, 16.1, 17.71], [1.68, 15.41, 18.91], [1.9, 20.37, 18.91], [5.39, 15.4, 18.92], [3.07, 17.04, 18.92], [5.48, 20.46, 19.07], [0.57, 18.81, 19.07], [6.73, 16.96, 19.08], [4.09, 18.82, 19.08], [6.55, 19.5, 20.27], [6.67, 14.63, 20.34], [1.88, 17.75, 20.38], [5.48, 17.99, 20.45], [4.25, 16.34, 20.51], [0.68, 16.15, 20.52], [2.93, 19.71, 20.52], [2.98, 14.39, 20.63], [4.12, 18.58, 21.84], [6.57, 16.89, 21.84], [2.06, 20.48, 21.99], [1.73, 15.45, 22.05], [0.59, 13.63, 21.82], [0.57, 18.9, 21.95], [2.97, 16.99, 21.96], [5.39, 15.29, 21.93], [3.16, 14.56, 23.41], [3.01, 19.58, 23.29], [0.59, 16.21, 23.31], [4.3, 16.34, 23.15], [5.42, 17.95, 23.29], [1.8, 17.92, 23.25], [6.65, 14.63, 23.34], [6.63, 19.33, 23.58], [4.06, 18.59, 24.46], [7.63, 16.74, 25.04], [0.58, 18.62, 24.81], [5.52, 20.33, 24.82], [4.16, 19.26, 37.48], [0.54, 19.26, 37.24], [6.11, 1.35, 37.61], [2.22, 1.35, 37.61], [0.54, 1.35, 34.88], [4.16, 1.34, 34.87], [2.43, 19.26, 34.79], [5.9, 19.26, 34.8], [4.16, 19.26, 32.17], [0.54, 19.26, 32.17], [6.02, 1.35, 32.17], [2.31, 1.35, 32.17], [0.52, 1.2, 29.23], [4.16, 1.38, 29.68], [2.49, 19.13, 29.47], [6.03, 19.07, 29.63], [4.61, 19.99, 27.01], [0.95, 19.17, 26.76], [6.71, 1.56, 25.09], [2.3, 1.64, 26.41], [4.16, 3.91, 37.48], [0.54, 3.91, 37.24], [6.11, 6.47, 37.61], [2.22, 6.47, 37.61], [0.54, 6.47, 34.88], [4.16, 6.46, 34.87], [2.43, 3.91, 34.79], [5.9, 3.91, 34.8], [4.16, 3.91, 32.17], [0.54, 3.91, 32.17], [6.02, 6.47, 32.17], [2.31, 6.47, 32.17], [0.43, 6.47, 29.33], [4.13, 6.41, 29.6], [2.36, 3.86, 29.58], [6.07, 3.81, 29.76], [4.51, 4.05, 27.07], [0.7, 3.9, 27.11], [6.87, 6.24, 25.54], [2.3, 6.55, 26.86], [4.16, 9.02, 37.48], [0.54, 9.03, 37.24], [6.11, 11.59, 37.61], [2.22, 11.59, 37.61], [0.54, 11.59, 34.88], [4.16, 11.58, 34.87], [2.43, 9.02, 34.79], [5.9, 9.03, 34.8], [4.16, 9.02, 32.17], [0.54, 9.03, 32.17], [6.02, 11.59, 32.17], [2.31, 11.58, 32.17], [0.6, 11.64, 29.58], [4.15, 11.57, 29.71], [2.6, 9.0, 29.09], [5.76, 9.08, 29.28], [4.33, 8.6, 25.61], [0.48, 9.05, 26.9], [5.77, 11.33, 27.18], [2.54, 11.4, 26.93], [4.16, 14.14, 37.48], [0.54, 14.14, 37.24], [6.11, 16.7, 37.61], [2.22, 16.71, 37.61], [0.54, 16.7, 34.88], [4.16, 16.7, 34.87], [2.43, 14.14, 34.79], [5.9, 14.15, 34.8], [4.16, 14.14, 32.17], [0.54, 14.14, 32.17], [6.02, 16.7, 32.17], [2.31, 16.7, 32.17], [0.62, 16.53, 29.41], [4.2, 16.67, 29.72], [2.72, 14.1, 28.89], [5.71, 14.08, 29.04], [4.19, 13.78, 25.52], [0.51, 14.1, 26.77], [5.67, 16.68, 27.08], [2.82, 16.77, 26.96]], "largest_force_eV_per_A": 0.05}, "notes_on_the_results": {"warnings": ["Li₃NbO₄'s bare levels, and so the dipole, are those of its partly filled plane, and may be far from a real surface's. So may the line-up, where the crystals hardly bond.", "The joined cell has rearranged, moving an atom of Mg in LaMg₃ by 1.9 Å, and another search could end elsewhere."]}, "run_times": ["structure search with the learned potential PET-MAD and D3 (368 atoms): 935 s on 16 vCPUs (AMD EPYC).", "r²SCAN+rVV10 potentials and edges of a bulk crystal in our DFT code (32 atoms): 9 s on 16 vCPUs (AMD EPYC).", "HSE06 band edges of a bulk crystal in our DFT code (32 atoms): 17 s on 60 vCPUs (AMD EPYC).", "r²SCAN+rVV10 relaxation of a slab in our DFT code, 7 runs (80 to 368 atoms): 134 to 4,133 s each on 16 vCPUs (Intel Xeon).", "r²SCAN+rVV10 single point of a slab in our DFT code, 4 runs (288 to 368 atoms): 270 to 1,003 s each on 60 vCPUs (AMD EPYC, Intel Xeon).", "r²SCAN+rVV10 single point of a slab in our DFT code (80 atoms): 127 s on 16 vCPUs (Intel Xeon)."]}